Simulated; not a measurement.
{"subject": "Segregation of Ti to the (20-21)[1-210] symmetric tilt boundary of Ru (hcp)", "series": ["Guests at the (20-21)[1-210] symmetric tilt boundary of Ru (hcp), in which the guest changes", "Ti at the grain boundaries of Ru (hcp), in which the boundary changes", "Ti at the (20-21)[1-210] symmetric tilt boundary of hcp metals, in which the host changes"], "method": "Plane-wave PAW r²SCAN, at a cutoff of 450 eV, with no spin–orbit coupling, zero-point energy or entropy. The periodic cell has 132 sites and one guest for every 0.72 nm² of the boundary, 8.1 Å from its images. Its size is fixed, and its second boundary, whose atoms are held, is 12.5 Å away. The learned potential PET-MAD proposed forms at the boundary from 23 starts. r²SCAN relaxed 7 of those forms, mostly the likeliest to be lowest. The perfect crystal, in a cell of 96 sites, was searched likewise. The starts had the guest both on sites and in holes, and an atom that it replaces goes to the perfect crystal. A guest beside a vacancy wasn't tried, and a large one may lie lower there. Relaxations ran to 0.015 eV/Å, looser than the program's default, on 5 k-points with a Gaussian smearing of 0.25 eV. Each energy is a single point on 33 k-points, at a smearing of 0.15 eV, with a search for lower electronic states, extrapolated to no smearing. In those the program solves a few k-points and interpolates to the rest, which isn't its default, and the search's trials take a coarser mesh. The other cells' meshes are about as dense. The other methods are such single points on r²SCAN's lowest structures, scaled to their own volume of Ru: PBEsol (360 eV, lengths × 0.9954) and RPBE (360 eV, lengths × 1.0116). Neighbours are an element's atoms up to 1.25 times as far as its nearest. A segregation energy is a form's energy less that of the guest's lowest form in the perfect crystal, so a negative one means that the boundary binds it. Whether the guest would dissolve or precipitate isn't tested.", "known_errors": "In our tests on 14 cases in metals, twice the area moved the lowest segregation energy by 0.04 eV on average (6% of the mean size, and at most 0.20 eV), and the change in the work of separation by 0.05 eV on average (5% of the mean size, and at most 0.39 eV). Harder searches on other potentials found a form over 0.05 eV lower, in the bulk or at the boundary, in none of 40 random cases, and on the faces in 1 of 40.", "lab_check": "This sort missed its lab check, of segregation energies in metals. Differences between guests' enthalpies in one metal were off by 0.43 eV, or 139% of their measured size. The median of three of our higher-energy boundaries stood for a polycrystal. Ours is the lowest site's energy at 0 K, while a measurement is made hot, and averages over many sites.", "clean_boundary": {"method": "r²SCAN", "crystal": "hcp", "disorientation_deg": 30.73, "energy_J_m2": 1.03, "excess_volume_A": 0.12, "work_of_separation_J_m2": 5.5, "roomiest_hole_radius_A": 2.03, "roomiest_hole_radius_in_the_bulk_A": 1.89, "repeat_in_coincidence_cells": 1, "found_by": "A search of 1,447 trials on interatomic potentials, ranked by the learned PET-MAD, varied the grains' slide, the boundary's number of atoms and its repeat, at the crystal's composition. r²SCAN relaxed the lowest candidates, and this is the lowest of those that ended soundly, or the simplest that ties with it."}, "in_the_perfect_crystal": [{"form": "in place of Ru", "r²SCAN": {"site_without_the_guest": {"neighbours": "12 Ru at a mean 2.67 Å", "Voronoi_volume_A3": 13.5}, "guest_to_neighbours_A": {"Ru": [2.66, 2.66, 2.66, 2.66, 2.66, 2.66, 2.72, 2.73, 2.73, 2.73, 2.73, 2.73]}, "guest_Voronoi_volume_A3": 13.8, "largest_move_of_the_host_A": 0.02, "guest_Bader_charge_e": 1.45}}], "at_the_boundary": [{"form": "in place of Ru, on the plane (the roomiest site)", "such_places_per_nm2": 4.18, "r²SCAN": {"site_without_the_guest": {"neighbours": "12 Ru at a mean 2.73 Å", "Voronoi_volume_A3": 14.7}, "guest_to_neighbours_A": {"Ru": [2.69, 2.69, 2.7, 2.71, 2.72, 2.72, 2.77, 2.77, 2.81, 2.82, 2.82, 2.82]}, "guest_Voronoi_volume_A3": 14.9, "largest_move_of_the_host_A": 0.04, "guest_Bader_charge_e": 1.47, "segregation_energy_eV": -0.49}}, {"form": "in place of Ru, 1.3 Å from the plane", "such_places_per_nm2": 8.37, "r²SCAN": {"site_without_the_guest": {"neighbours": "11 Ru at a mean 2.65 Å", "Voronoi_volume_A3": 13.9}, "guest_to_neighbours_A": {"Ru": [2.6, 2.63, 2.64, 2.69, 2.69, 2.7, 2.7, 2.7, 2.73, 2.8, 2.81]}, "guest_Voronoi_volume_A3": 14.5, "largest_move_of_the_host_A": 0.1, "guest_Bader_charge_e": 1.45, "segregation_energy_eV": -0.16}}, {"form": "in place of Ru, 2.2 Å from the plane", "such_places_per_nm2": 8.37, "r²SCAN": {"site_without_the_guest": {"neighbours": "12 Ru at a mean 2.67 Å", "Voronoi_volume_A3": 13.5}, "guest_to_neighbours_A": {"Ru": [2.63, 2.64, 2.65, 2.66, 2.66, 2.68, 2.68, 2.73, 2.73, 2.73, 2.73, 2.76]}, "guest_Voronoi_volume_A3": 13.7, "largest_move_of_the_host_A": 0.04, "guest_Bader_charge_e": 1.44, "segregation_energy_eV": -0.12}}, {"form": "in place of Ru, 2.4 Å from the plane", "such_places_per_nm2": 8.37, "r²SCAN": {"site_without_the_guest": {"neighbours": "12 Ru at a mean 2.69 Å", "Voronoi_volume_A3": 13.7}, "guest_to_neighbours_A": {"Ru": [2.6, 2.61, 2.63, 2.63, 2.71, 2.72, 2.72, 2.72, 2.79, 2.79, 2.79, 2.79]}, "guest_Voronoi_volume_A3": 14.0, "largest_move_of_the_host_A": 0.05, "guest_Bader_charge_e": 1.45, "segregation_energy_eV": -0.02}}, {"form": "in place of Ru, 3.4 Å from the plane (the tightest site)", "such_places_per_nm2": 8.37, "r²SCAN": {"site_without_the_guest": {"neighbours": "12 Ru at a mean 2.66 Å", "Voronoi_volume_A3": 13.3}, "guest_to_neighbours_A": {"Ru": [2.63, 2.63, 2.64, 2.66, 2.66, 2.67, 2.68, 2.68, 2.68, 2.72, 2.72, 2.72]}, "guest_Voronoi_volume_A3": 13.5, "largest_move_of_the_host_A": 0.04, "guest_Bader_charge_e": 1.44, "segregation_energy_eV": 0.01}}, {"form": "in place of Ru, 3.5 Å from the plane", "such_places_per_nm2": 8.37, "r²SCAN": {"site_without_the_guest": {"neighbours": "12 Ru at a mean 2.67 Å", "Voronoi_volume_A3": 13.5}, "guest_to_neighbours_A": {"Ru": [2.66, 2.66, 2.66, 2.66, 2.66, 2.67, 2.67, 2.7, 2.72, 2.72, 2.74, 2.74]}, "guest_Voronoi_volume_A3": 13.7, "largest_move_of_the_host_A": 0.03, "guest_Bader_charge_e": 1.45, "segregation_energy_eV": 0.02}}], "lowest_form": {"segregation_energy_eV": {"r²SCAN": -0.49, "PBEsol": -0.5, "RPBE": -0.48}, "agreement": "The methods agree on the sign. In r²SCAN, PBEsol and RPBE the boundary binds the guest. They span 0.02 eV, or 4% of the largest."}, "cohesion": {"method": "The cell is parted at the weakest cut that was found for the clean boundary (others may be as weak) by 13 Å of vacuum, with a dipole correction, and relaxed. The change in the work of separation is the guest's energy on the faces less that in its lowest form at the boundary (Rice and Wang's measure), so a positive one strengthens it and a negative one embrittles it. This is ideal brittle parting, with no plasticity, and it matters only as far as the guest gathers there. r²SCAN relaxed 3 of the potential's forms on the faces.", "lab_check": "This sort passed its lab check, of the sign of a guest's effect on cohesion in metals. Most of those measurements are loose, and the size of the change is unchecked.", "doubts": ["Some of these results are doubtful; see the notes after them."], "with_the_guest_in_its_lowest_form_on_or_just_under_either_face": {"form": "in place of Ru, in the outermost plane of a face", "r²SCAN": {"site_without_the_guest": {"neighbours": "8 Ru at a mean 2.63 Å"}, "guest_to_neighbours_A": {"Ru": [2.59, 2.68, 2.7, 2.7, 2.71, 2.71, 2.72, 2.74]}, "largest_move_of_the_host_A": 0.03, "guest_Bader_charge_e": 1.34, "change_in_work_function_eV": -0.16, "segregation_energy_eV": -0.55}, "change_in_work_of_separation_eV_per_guest": {"r²SCAN": -0.06, "PBEsol": -0.14, "RPBE": 0.0}, "at_this_coverage": {"r²SCAN": {"J_m2": -0.01, "percent_of_the_clean_work": -0.2}}, "agreement": "In r²SCAN and PBEsol it lowers the work of separation of the boundary. In RPBE the value is within 0.05 eV of zero. They span 0.14 eV, or 100% of the largest."}, "with_the_guest_left_where_that_cut_finds_it": "the same form", "notes_on_the_results": {"doubts": ["In r²SCAN, on the faces, the cell without the guest is magnetic, which may be an artefact."]}}, "structure": {"about": "The lowest form at the boundary, relaxed in r²SCAN, in Å, from the guest outwards. The boundary is normal to z.", "cell": [[8.112, 0.0, 0.0], [-4.056, 8.84, 0.0], [0.0, 0.0, 25.071]], "atoms": "Ti 0.00 0.00 0.00; Ru -2.69 0.03 0.00; Ru 2.69 0.03 0.00; Ru -1.37 2.33 0.00; Ru 1.37 2.33 0.00; Ru 0.00 -2.46 -1.17; Ru 0.01 -2.46 1.17; Ru 0.01 1.67 2.21; Ru 0.01 1.67 -2.21; Ru -1.36 -0.59 -2.40; Ru -1.36 -0.59 2.40; Ru 1.36 -0.59 -2.39; Ru 1.36 -0.59 2.40; Ru -2.69 -2.44 -1.18; Ru -2.69 -2.44 1.18; Ru 2.70 -2.44 -1.18; Ru 2.70 -2.44 1.18; Ru -2.69 1.66 -2.20; Ru -2.69 1.66 2.20; Ru 2.70 1.66 2.20; Ru 2.70 1.66 -2.20; Ru 0.00 4.15 1.34; Ru 0.00 4.16 -1.34; Ru -4.05 2.30 0.00; Ru 4.06 -0.58 -2.37; Ru 4.06 -0.58 2.37; Ru -1.35 -3.05 -3.40; Ru -1.35 -3.06 3.40; Ru 1.36 -3.05 -3.40; Ru 1.36 -3.06 3.40; Ru -1.35 1.06 -4.49; Ru -1.35 1.06 4.49; Ru 1.36 1.06 -4.48; Ru 1.36 1.06 4.49; Ru 0.00 -1.19 -4.66; Ru 0.00 -1.19 4.66; Ru -2.70 4.16 1.34; Ru -2.70 4.16 -1.34; Ru -1.35 3.53 3.53; Ru -1.35 3.53 -3.53; Ru 1.36 3.53 3.53; Ru 1.36 3.53 -3.53; Ru -2.70 -1.19 -4.66; Ru -2.70 -1.19 4.67; Ru 2.70 -1.19 -4.66; Ru 2.71 -1.19 4.67; Ru 4.06 -3.04 -3.39; Ru 4.06 -3.04 3.39; Ru -4.05 1.06 -4.48; Ru -4.05 1.06 4.49; Ru -4.05 3.51 3.52; Ru -4.05 3.51 -3.52; Ru 0.00 2.90 -5.81; Ru 0.00 2.90 5.81; Ru 0.01 -3.68 -5.62; Ru 0.01 -3.68 5.62; Ru 0.01 0.44 -6.73; Ru 0.01 0.44 6.73; Ru -5.41 4.16 1.34; Ru -5.41 4.16 -1.34; Ru -2.70 2.90 5.81; Ru -2.70 2.90 -5.81; Ru 2.71 2.90 -5.81; Ru 2.71 2.90 5.81; Ru 2.71 -3.68 -5.62; Ru 2.71 -3.68 5.63; Ru -2.70 0.44 -6.74; Ru -2.70 0.44 6.74; Ru 2.71 0.44 -6.74; Ru 2.71 0.44 6.74; Ru -1.35 -1.82 -6.92; Ru -1.35 -1.82 6.93; Ru 1.36 -1.82 -6.92; Ru 1.36 -1.82 6.93; Ru 4.06 -1.81 -6.92; Ru 4.06 -1.81 6.92; Ru -1.35 2.29 -8.06; Ru -1.35 2.29 8.06; Ru 1.35 2.29 -8.06; Ru 1.36 2.29 8.06; Ru 5.41 -3.68 -5.62; Ru 5.41 -3.68 5.63; Ru -1.35 -4.30 -7.88; Ru -1.35 -4.30 7.88; Ru 1.36 -4.30 -7.88; Ru 1.36 -4.30 7.88; Ru -1.35 -0.17 -9.02; Ru -1.35 -0.17 9.02; Ru 1.36 -0.17 -9.02; Ru 1.36 -0.17 9.02; Ru -4.05 2.29 8.06; Ru -4.05 2.29 -8.06; Ru 0.00 -2.45 -9.15; Ru 0.01 -2.45 9.15; Ru -2.70 -2.45 -9.15; Ru -2.70 -2.45 9.15; Ru 2.71 -2.45 -9.15; Ru 4.06 -4.30 -7.88; Ru 2.71 -2.45 9.15; Ru 4.06 -4.30 7.88; Ru 4.06 -0.17 -9.02; Ru 4.06 -0.17 9.02; Ru 0.00 1.68 -10.33; Ru 0.00 1.68 10.33; Ru -2.70 1.68 -10.33; Ru -2.70 1.68 10.33; Ru 2.71 1.68 -10.33; Ru 2.71 1.68 10.33; Ru -1.35 3.92 -10.17; Ru -1.35 3.92 10.17; Ru 1.36 3.92 -10.17; Ru 1.36 3.92 10.17; Ru 0.01 -0.81 -11.20; Ru 0.01 -0.81 11.21; Ru -2.70 -0.81 -11.20; Ru -2.70 -0.81 11.21; Ru 2.71 -0.81 -11.20; Ru 2.71 -0.81 11.21; Ru -4.05 3.92 -10.17; Ru -4.05 3.92 10.17; Ru -1.35 -3.05 -11.36; Ru -1.35 -3.05 11.36; Ru 1.36 -3.05 -11.36; Ru 1.36 -3.05 11.36; Ru 4.06 -3.05 -11.36; Ru 4.06 -3.05 11.36; Ru -1.35 1.06 -12.53; Ru 1.36 1.06 -12.53; Ru 0.01 3.32 -12.53; Ru -4.05 1.06 -12.53; Ru -2.70 3.32 -12.53; Ru -5.40 3.32 -12.53"}, "run_times": ["relaxations with the learned potential PET-MAD, which propose the guest's sites, 3 runs (96 to 132 atoms): 71 to 136 s each on 16 vCPUs (AMD EPYC).", "r²SCAN relaxation, 13 runs (96 to 132 atoms): 79 to 529 s each on 8 vCPUs (AMD EPYC, Intel Xeon).", "r²SCAN single point, with a search for lower electronic states, in the DFT code, 2 runs (96 atoms): 659 to 1,084 s each on 8 vCPUs (AMD EPYC).", "PBEsol stresses of the perfect crystal, for its lattice, in the DFT code (2 atoms): 13 s on 16 vCPUs (AMD EPYC).", "PBEsol single point, with a search for lower electronic states, in the DFT code, 2 runs (96 atoms): 295 to 542 s each on 8 vCPUs (AMD EPYC).", "RPBE stresses of the perfect crystal, for its lattice, in the DFT code (2 atoms): 13 s on 16 vCPUs (AMD EPYC).", "RPBE single point, with a search for lower electronic states, in the DFT code, 2 runs (96 atoms): 255 to 546 s each on 8 vCPUs (AMD EPYC).", "r²SCAN single point, with a search for lower electronic states, in the DFT code, 7 runs (132 atoms): 828 to 1,193 s each on 16 vCPUs (AMD EPYC, Intel Xeon).", "PBEsol single point, with a search for lower electronic states, in the DFT code, 4 runs (132 atoms): 21 to 32 s each on one H200.", "RPBE single point, with a search for lower electronic states, in the DFT code, 4 runs (132 atoms): 24 to 38 s each on one H200.", "r²SCAN relaxation, 4 runs (132 atoms): 277 to 613 s each on 16 vCPUs (AMD EPYC, Intel Xeon).", "r²SCAN relaxation (132 atoms): 15 s on one H200.", "r²SCAN single point, with a search for lower electronic states, in the DFT code, in which at least one calculation stopped for want of memory (132 atoms): 4,248 s on 16 vCPUs (AMD EPYC).", "r²SCAN single point, with a search for lower electronic states, in the DFT code, 3 runs (132 atoms): 133 to 178 s each on one H200."]}